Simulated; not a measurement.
{"series": "Local modes of C on a site of S paired with another defect, in bulk 2H-MoS₂", "what_changes": "the partner, with the pair's charge", "about": "These values are gathered from the members' own records, and the series may have further members that aren't given here. A pair of members is compared in the methods that have both. The methods disagree on it if two put it in opposite orders, each by more than any stated margin, and it's otherwise too close to tell if one is within that margin. Signs are counted likewise. A percentage is null where the mean size is within the margin. Agreement between methods doesn't show that they're right.", "quantities": [{"quantity": "the harmonic wavenumber of the highest local vibrational mode of the defect's light atoms and their neighbours, in cm⁻¹", "methods_and_checks": ["Plane-wave PAW DFT in VASP, by finite displacements, in cells of 64 to 224 sites. Each method relaxes the defect itself, on one fixed lattice. A mode counts as local only outside the host's phonon bands, so a defect with none may still vibrate faster than one whose mode lies in a gap between them. Another method's value is for the mode that is highest in r²SCAN, though it may not be that method's own highest. It's r²SCAN's value times their ratio, which may be from a smaller cell or fewer k-points. A small v is a vacancy. For modes of heavier atoms, r²SCAN passed a check against 45 measured lines in semiconductors, with none in an oxide. It found no mode for one. Its harmonic values of the rest were 2.0% off on average and 9% at worst, and its changes between defects in one host were 8% off, with the right sign in 269 of the 270 that were over 3%. HSE06 was about 2% off, and PBEsol and RPBE 3 to 4% too low."], "members": [{"member": "C_S–v_S(-1)", "note": "In r²SCAN it lies 54% above the host's phonon bands. The light atom with the largest share is C (93%), which is nearest to Mo at 1.96 Å and Mo at 1.96 Å.", "r²SCAN": 732.0, "HSE06": 739.0, "PBEsol": 718.0, "RPBE": 715.0}, {"member": "C_S–v_S(-2)", "note": "In r²SCAN it lies 48% above the host's phonon bands. The light atom with the largest share is C (94%), which is nearest to Mo at 1.97 Å and Mo at 1.97 Å.", "r²SCAN": 704.0, "HSE06": 697.0, "PBEsol": 698.0, "RPBE": 693.0}, {"member": "C_S–v_S(0)", "note": "In r²SCAN it lies 55% above the host's phonon bands. The light atom with the largest share is C (93%), which is nearest to Mo at 1.96 Å and Mo at 1.96 Å.", "r²SCAN": 739.0, "HSE06": 746.0, "PBEsol": 721.0, "RPBE": 717.0}, {"member": "C_S–C_S(-1)", "note": "In r²SCAN it lies 49% above the host's phonon bands. The light atom with the largest share is C (47%), which is nearest to C at 1.68 Å and Mo at 2.03 Å.", "r²SCAN": 710.0, "HSE06": 739.0, "PBEsol": 721.0, "RPBE": 687.0}, {"member": "C_S–C_S(-2)", "note": "In r²SCAN it lies 50% above the host's phonon bands. The light atom with the largest share is C (47%), which is nearest to C at 1.65 Å and Mo at 2.02 Å.", "r²SCAN": 716.0, "HSE06": 766.0, "PBEsol": 727.0, "RPBE": 686.0}, {"member": "C_S–C_S(0)", "note": "In r²SCAN it lies 50% above the host's phonon bands. The light atom with the largest share is C (47%), which is nearest to C at 1.71 Å and Mo at 2.02 Å.", "r²SCAN": 712.0, "HSE06": 731.0, "PBEsol": 717.0, "RPBE": 690.0}, {"member": "C_S–N_S(-1)", "note": "In r²SCAN it lies 54% above the host's phonon bands. The light atom with the largest share is C (92%), which is nearest to N at 1.57 Å and Mo at 2.02 Å.", "r²SCAN": 734.0, "HSE06": 751.0, "PBEsol": 718.0, "RPBE": 717.0}, {"member": "C_S–F_S(-1)", "note": "In r²SCAN it lies 52% above the host's phonon bands. The light atom with the largest share is C (93%), which is nearest to Mo at 1.94 Å and Mo at 1.99 Å.", "r²SCAN": 722.0, "HSE06": 747.0, "PBEsol": 721.0, "RPBE": 703.0}, {"member": "C_S–F_S(0)", "note": "In r²SCAN it lies 35% above the host's phonon bands. The light atom with the largest share is C (85%), which is nearest to Mo at 2.00 Å and Mo at 2.00 Å.", "r²SCAN": 643.0, "HSE06": 647.0, "PBEsol": 641.0, "RPBE": 626.0}, {"member": "C_S–P_S(-1)", "note": "In r²SCAN it lies 48% above the host's phonon bands. The light atom with the largest share is C (92%), which is nearest to Mo at 2.01 Å and Mo at 2.01 Å.", "r²SCAN": 706.0, "HSE06": 715.0, "PBEsol": 692.0, "RPBE": 689.0}, {"member": "C_S–Cl_S(+1)", "note": "In r²SCAN it lies 34% above the host's phonon bands. The light atom with the largest share is C (90%), which is nearest to Mo at 2.00 Å and Mo at 2.01 Å.", "r²SCAN": 639.0, "HSE06": 657.0, "PBEsol": 628.0, "RPBE": 624.0}, {"member": "C_S–Cl_S(-1)", "note": "In r²SCAN it lies 35% above the host's phonon bands. The light atom with the largest share is C (94%), which is nearest to Mo at 1.99 Å and Mo at 1.99 Å.", "r²SCAN": 644.0, "HSE06": 646.0, "PBEsol": 638.0, "RPBE": 631.0}, {"member": "C_S–Cl_S(0)", "note": "In r²SCAN it lies 28% above the host's phonon bands. The light atom with the largest share is C (93%), which is nearest to Mo at 2.02 Å and Mo at 2.02 Å.", "r²SCAN": 611.0, "HSE06": 607.0, "PBEsol": 610.0, "RPBE": 602.0}, {"member": "C_S–Ti_Mo(-1)", "note": "In r²SCAN it lies 37% above the host's phonon bands. The light atom with the largest share is C (86%), which is nearest to Mo at 2.01 Å and Mo at 2.01 Å.", "r²SCAN": 651.0, "HSE06": 655.0, "PBEsol": 638.0, "RPBE": 629.0}, {"member": "C_S–Ti_Mo(0)", "note": "In r²SCAN it lies 40% above the host's phonon bands. The light atom with the largest share is C (89%), which is nearest to Mo at 1.99 Å and Mo at 1.99 Å.", "r²SCAN": 666.0, "HSE06": 675.0, "PBEsol": 651.0, "RPBE": 653.0}, {"member": "C_S–Se_S(0)", "note": "In r²SCAN it lies 32% above the host's phonon bands. The light atom with the largest share is C (93%), which is nearest to Mo at 2.01 Å and Mo at 2.01 Å.", "r²SCAN": 628.0, "HSE06": 639.0, "PBEsol": 624.0, "RPBE": 616.0}, {"member": "C_S–W_Mo(-1)", "note": "In r²SCAN it lies 31% above the host's phonon bands. The light atom with the largest share is C (95%), which is nearest to W at 2.04 Å and Mo at 2.05 Å.", "r²SCAN": 623.0, "HSE06": 626.0, "PBEsol": 617.0, "RPBE": 612.0}, {"member": "C_S–W_Mo(0)", "note": "In r²SCAN it lies 37% above the host's phonon bands. The light atom with the largest share is C (95%), which is nearest to W at 2.02 Å and Mo at 2.02 Å.", "r²SCAN": 651.0, "HSE06": 663.0, "PBEsol": 642.0, "RPBE": 636.0}, {"member": "C_S–Re_Mo(+1)", "note": "In r²SCAN it lies 34% above the host's phonon bands. The light atom with the largest share is C (94%), which is nearest to Re at 2.00 Å and Mo at 2.02 Å.", "r²SCAN": 635.0, "HSE06": 648.0, "PBEsol": 629.0, "RPBE": 622.0}, {"member": "C_S–Re_Mo(-1)", "note": "In r²SCAN it lies 33% above the host's phonon bands. The light atom with the largest share is C (94%), which is nearest to Re at 1.98 Å and Mo at 2.05 Å.", "r²SCAN": 633.0, "HSE06": 649.0, "PBEsol": 632.0, "RPBE": 620.0}, {"member": "C_S–Re_Mo(0)", "note": "In r²SCAN it lies 26% above the host's phonon bands. The light atom with the largest share is C (94%), which is nearest to Re at 2.03 Å and Mo at 2.05 Å.", "r²SCAN": 601.0, "HSE06": 606.0, "PBEsol": 602.0, "RPBE": 593.0}], "agreement": {"margin": 10.0, "all methods": {"on_each_member's_sign": {"agree": 21, "disagree": 0}, "on_each_pair's_order": {"agree": 149, "disagree": 4, "too_close_to_tell": 57}}, "HSE06 against r²SCAN": {"on_each_member's_sign": {"agree": 21, "disagree": 0}, "on_each_pair's_order": {"agree": 160, "disagree": 3, "too_close_to_tell": 47}, "mean_difference": 11.9, "mean_absolute_difference_as_percent_of_the_mean_size": 1.9, "mean_absolute_difference_in_changes_between_members_as_percent_of_their_mean_size": 25.2}, "PBEsol against r²SCAN": {"on_each_member's_sign": {"agree": 21, "disagree": 0}, "on_each_pair's_order": {"agree": 155, "disagree": 0, "too_close_to_tell": 55}, "mean_difference": -5.48, "mean_absolute_difference_as_percent_of_the_mean_size": 1.2, "mean_absolute_difference_in_changes_between_members_as_percent_of_their_mean_size": 18.2}, "RPBE against r²SCAN": {"on_each_member's_sign": {"agree": 21, "disagree": 0}, "on_each_pair's_order": {"agree": 167, "disagree": 0, "too_close_to_tell": 43}, "mean_difference": -16.1, "mean_absolute_difference_as_percent_of_the_mean_size": 2.4, "mean_absolute_difference_in_changes_between_members_as_percent_of_their_mean_size": 11.6}}}]}